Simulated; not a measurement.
{"formula": "Cu3Co3Te8", "space_group": "R-3m", "property": "Bader charges", "method": {"name": "r²SCAN, with Bader's analysis of the density", "program": "our DFT code", "known_error": "In our tests on over 100 crystals, our DFT code's and VASP's mean charges of an element differed by 0.01 e in the median, and by about 0.3 e at most, in perchlorates, where our DFT code's match a calculation with all the electrons."}, "notes": ["A Bader charge is not an oxidation state: in a salt it's usually smaller, and in an alloy it also counts how the atoms share the space.", "Our own script averages the atoms' charges, and gives any maximum of the density on a bond between two like atoms of a non-metal or metalloid to those atoms.", "Electrons between the atoms, as in an electride, count as an atom's unless the density has a maximum there.", "The values leave out spin–orbit coupling."], "values": {"mean_charges_e": {"Cu": 0.19, "Co": 0.19, "Te": -0.14}, "mean_basin_volumes_Å3": {"Cu": 15.7, "Co": 12.0, "Te": 28.8}}, "structure": {"cell": {"a": 7.581, "c": 18.922}, "sites": [["Cu", "3a", 0, 0, 0], ["Cu", "6c", 0, 0, 0.374], ["Co", "9d", 0.5, 0, 0.5], ["Te", "6c", 0, 0, 0.2379], ["Te", "18h", 0.1538, 0.8462, 0.091]], "relaxed_in": "r²SCAN", "starting_structure": "a guess, made by putting other elements into a known structure and scaling its cell"}, "ground_state": {"method": "r²SCAN", "program": "our DFT code", "energy_above_hull_meV_per_atom": 28, "magnetic_order": "none"}, "run_times": {"this_property": ["Our DFT code, r²SCAN single point with Bader charges (14 atoms, 7×7×7 k-mesh): 19 s on 16 vCPUs (Intel Xeon)."]}}